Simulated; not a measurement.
{"property": "how strain changes a point defect's energies", "host": "wurtzite GaN", "formula": "GaN", "defect": "Mg on a site of Ga", "symbol": "Mg_Ga", "method": "Plane-wave PAW DFT, in a supercell of 300 sites with one k-point at Γ, Gaussian smearing of 0.01 eV and no symmetry, at 0 K and without vibrations, dispersion or spin–orbit coupling. Each charge starts from its own lowest site, structure and spin, which a search of many sites, rebonded shapes and random moves had found in r²SCAN and HSE06, without strain and with an older build. HSE06 relaxed the atoms to 0.005 eV/Å without strain, and to 0.01 at each strain of the series. DD-r²SCAN and r²SCAN each moved the atoms again, without strain. Each method has its own lattice and elastic constants, and its cutoff's middle is 510 eV in HSE06, 570 eV in DD-r²SCAN and 570 eV in r²SCAN. DD-r²SCAN is a dielectric-dependent global hybrid on r²SCAN, whose 18.4% of exact exchange is the inverse of r²SCAN's optical permittivity. G₀W₀ gives only the slope of the host's gap, on r²SCAN's orbitals and lattice and among 6×6×2 k-points, and warned that its gap or screening isn't converged. Each relaxed cell was searched for lower electronic states, with an open shell's net spin held. A strained one starts from the unstrained structure and magnetic order, so another form may come lower under strain. Dipoles come from the stress less the perfect supercell's, averaged over the defect's own symmetry. Charged formation energies have Kumagai and Oba's correction, with r²SCAN's static permittivity and its slope in the strain. Their dipoles take the band edge's own slope, in place of the program's estimated offset.", "known_error": "Against measurements, and as a share of their mean size, HSE06 missed the volumes of 12 dopants in Si, Ge, GaAs and diamond by 20% on average, the pressure shifts of 16 levels in Si, Ge, GaAs and InP by 19%, and the traceless dipoles of 6 defects in Si and diamond by 26%, with every clear sign right. Most of those levels' shifts are largely the band's own. No other host was checked, and so no oxide or nitride.", "definitions": "Strain and stress are positive in tension. The conventional cell's a lies along x and its b in the plane of x and y, and tensors are listed as xx, yy, zz, yz, xz and xy. The elastic dipole is minus the formation energy's slope in the strain, with the atoms' chemical potentials fixed. The relaxation volume is that energy's slope in the pressure, where 1 Å³ is 6.24 meV/GPa. It's the crystal's change of volume at a fixed number of sites. An atom's listed neighbours are only its nearest, and may leave out bonds that are over about a tenth longer. A charged defect's values depend on where its electrons go, and have the Fermi level tied to the valence band's top unless they name the conduction band. Where a strain splits either edge, dipoles and slopes take its mean, while the series takes the highest valence state and the lowest conduction one. Under biaxial strain the crystal is a film on the named plane with a free face, and under uniaxial stress a bar along the named direction with free sides, both by linear elasticity. Slopes are for the printed orientation under each equivalent plane or direction. The series takes at each sign the one that lowers the energy most, as if the defect could turn. Each charge is oriented and turned by itself, so the difference of two charges' printed slopes needn't be a level's. The values hold only for the printed form and its copies under the host's symmetry. Any form on an unlike site or along an unlike bond (basal instead of along c, or the reverse) wasn't strained, though it can lie close in energy and have slopes of the other sign.", "notes": ["In HSE06 the charge 0 has a carrier that is only weakly bound, and spreads over many atoms. Its dipole's shape and axis may follow the supercell and its k-point, so those, its slopes and its series away from pure pressure are unreliable in every method."], "host_crystal": {"space_group": "P6_3mc", "a_b_c_Å": {"HSE06": [3.185, 3.185, 5.178], "DD-r²SCAN": [3.171, 3.171, 5.157], "r²SCAN": [3.184, 3.184, 5.184]}, "volume_per_atom_Å3": {"HSE06": 11.37, "DD-r²SCAN": 11.23, "r²SCAN": 11.38}, "bulk_modulus_GPa": {"HSE06": 199, "DD-r²SCAN": 209, "r²SCAN": 196}, "elastic_constants_in_HSE06_GPa": {"C11": 368, "C12": 134, "C13": 96, "C33": 402, "C44": 101, "C66": 117}, "band_gap_eV": {"HSE06": 3.22, "DD-r²SCAN": 3.81, "r²SCAN": 2.37}, "gap_under_pressure_meV_per_GPa": {"HSE06": 38.6, "DD-r²SCAN": 37.6, "r²SCAN": 35.7, "G₀W₀": 46.2}, "dipole_to_add_per_unit_charge_for_the_conduction_band_in_HSE06_eV": [5.9, 5.9, 11.2, 0.0, 0.0, 0.0]}, "states": [{"charge": 0, "net_spin_μB": 1, "structure_in_HSE06": {"point_group_within_0.04_Å": "1", "in_words": "One Mg has 4 N at 2.03 to 2.05 Å, and lies on a site of Ga, which in the perfect crystal has 4 neighbours at a mean 1.95 Å.", "nearest_atoms_Å": ["Mg 0.00 0.00 0.00", "N -0.01 1.92 -0.66", "N 1.67 -0.97 -0.66", "N -0.01 -0.01 2.04", "N -1.68 -0.98 -0.66"]}, "Bader_charges_and_volumes_in_HSE06": "Mg +1.69 e and 5.0 Å³; the perfect host's Ga +1.69 e and 9.1 Å³; the perfect host's N -1.69 e and 13.7 Å³", "elastic_dipole_eV": {"HSE06": [1.0, 5.1, 4.8, 0.0, -0.1, -1.7], "DD-r²SCAN": [1.8, 4.5, 4.9, -0.1, -0.2, -2.3], "r²SCAN": [2.7, 2.7, 4.5, 0.0, 0.0, 0.0]}, "relaxation_volume_Å3": {"HSE06": 2.9, "DD-r²SCAN": 2.9, "r²SCAN": 2.7}, "slopes_of_the_formation_energy": {"meV_per_%_of_biaxial_strain": {"(0 0 1)": {"HSE06": -38, "DD-r²SCAN": -39, "r²SCAN": -32}}, "meV_per_%_of_strain_under_uniaxial_stress": {"[1 0 0]": {"HSE06": 14, "DD-r²SCAN": 5, "r²SCAN": -11}, "[1 1 0]": {"HSE06": -7, "DD-r²SCAN": 5, "r²SCAN": -11}, "[0 1 0]": {"HSE06": -46, "DD-r²SCAN": -49, "r²SCAN": -11}}}}, {"charge": -1, "net_spin_μB": 0, "structure_in_HSE06": {"point_group_within_0.1_Å": "3m", "in_words": "One Mg has 4 N at 2.04 to 2.05 Å, and lies on a site of Ga, which in the perfect crystal has 4 neighbours at a mean 1.95 Å.", "nearest_atoms_Å": ["Mg 0.00 0.00 0.00", "N 1.67 -0.96 -0.65", "N -1.67 -0.96 -0.65", "N 0.00 1.93 -0.65", "N 0.00 0.00 2.05"]}, "Bader_charges_and_volumes_in_HSE06": "Mg +1.69 e and 5.0 Å³", "elastic_dipole_eV": {"HSE06": [3.4, 3.4, 4.9, 0.0, 0.0, 0.0], "DD-r²SCAN": [3.5, 3.5, 5.1, 0.0, 0.0, 0.0], "r²SCAN": [2.9, 2.9, 4.7, 0.0, 0.0, 0.0]}, "relaxation_volume_Å3": {"HSE06": 3.1, "DD-r²SCAN": 3.1, "r²SCAN": 2.9}, "relaxation_volume_with_the_Fermi_level_at_the_conduction_band_Å3": {"HSE06": -3.1, "DD-r²SCAN": -3.0, "r²SCAN": -2.8}, "slopes_of_the_formation_energy": {"meV_per_%_of_biaxial_strain": {"(0 0 1)": {"HSE06": -44, "DD-r²SCAN": -45, "r²SCAN": -37}}, "meV_per_%_of_strain_under_uniaxial_stress": {"[1 0 0], [1 1 0], [0 1 0]": {"HSE06": -15, "DD-r²SCAN": -15, "r²SCAN": -12}}}}], "levels": [{"transition": "(0/-1)", "above_the_valence_band_eV": {"HSE06": 0.22, "DD-r²SCAN": 0.4, "r²SCAN": 0.17}, "growth_of_its_distance_from_the_valence_band_meV_per_GPa": {"HSE06": 1, "DD-r²SCAN": 1, "r²SCAN": 1}, "growth_of_its_distance_from_the_conduction_band_meV_per_GPa": {"HSE06": 37, "DD-r²SCAN": 37, "r²SCAN": 34}}], "agreement_of_the_methods": "Each of the defect's volumes and slopes has 3 methods. Of the 10 that aren't close to zero, they differ on the sign of 2 (the uniaxial slope for the charge 0 on [1 0 0] and the uniaxial slope for the charge 0 on [1 1 0]), and their range is a median 18% of the largest size.", "series_in_HSE06": {"hydrostatic_pressure": {"volume_change_%": [-1.5, 0.0, 1.5], "pressure_GPa": [3.09, 0.0, -2.88], "band_gap_eV": [3.341, 3.225, 3.11], "charge_0": {"change_in_formation_energy_meV": [53, 0, -55], "mean_distance_from_Mg_to_its_4_nearest_N_Å": [2.028, 2.041, 2.054]}, "charge_-1": {"change_in_formation_energy_meV": [57, 0, -59], "mean_distance_from_Mg_to_its_4_nearest_N_Å": [2.027, 2.039, 2.052]}, "(0/-1)_above_the_valence_band_eV": [0.221, 0.217, 0.213]}, "biaxial_strain_on_(0 0 1)": {"strain_%": [-2.0, -1.0, 0.0, 1.0, 2.0], "stress_GPa": [-9.77, -4.71, 0.0, 4.37, 8.4], "volume_change_per_unit_strain": 1.52, "band_gap_eV": [3.321, 3.282, 3.225, 3.094, 2.944], "rise_of_the_valence_top_beyond_its_mean_slope_meV": [15, 4, 0, 62, 137], "charge_0": {"change_in_formation_energy_meV": [52, 32, 0, -92, -211], "mean_distance_from_Mg_to_its_4_nearest_N_Å": [2.014, 2.027, 2.041, 2.054, 2.068]}, "charge_-1": {"change_in_formation_energy_meV": [63, 37, 0, -108, -232], "mean_distance_from_Mg_to_its_4_nearest_N_Å": [2.012, 2.025, 2.039, 2.053, 2.068]}, "(0/-1)_above_the_valence_band_eV": [0.227, 0.222, 0.217, 0.202, 0.197]}, "uniaxial_stress_along_[1 0 0]_unless_another_is_named": {"strain_%": [-1.0, 0.0, 1.0], "stress_GPa": [-3.15, 0.0, 3.02], "volume_change_per_unit_strain": 0.52, "band_gap_eV": [3.206, 3.225, 3.166], "rise_of_the_valence_top_beyond_its_mean_slope_meV": [39, 0, 36], "charge_0": {"direction": ["[1 0 0]", null, "[0 1 0]"], "change_in_formation_energy_meV": [-27, 0, -49], "mean_distance_from_Mg_to_its_4_nearest_N_Å": [2.036, 2.041, 2.046]}, "charge_-1": {"change_in_formation_energy_meV": [-25, 0, -52], "mean_distance_from_Mg_to_its_4_nearest_N_Å": [2.035, 2.039, 2.044]}, "(0/-1)_above_the_valence_band_eV": [0.219, 0.217, 0.214]}}, "run_times": ["HSE06 relaxation and search for lower states of the perfect supercell, in the DFT code (300 atoms): 44 s on one H100.", "HSE06 relaxation and search for lower states, in the DFT code, 3 runs (300 atoms): 47 to 111 s each on one H200.", "HSE06 relaxations and searches for lower states under strain of the perfect supercell, in the DFT code, 4 runs (300 atoms): 83 to 145 s each on one H200.", "HSE06 relaxations and searches for lower states under strain, in the DFT code, 2 runs (300 atoms): 329 to 358 s each on one H200.", "DD-r²SCAN relaxation and search for lower states of the perfect supercell, in the DFT code (300 atoms): 58 s on one H200.", "DD-r²SCAN relaxation and search for lower states, in the DFT code (300 atoms): 159 s on one H200.", "DD-r²SCAN relaxation and search for lower states, in the DFT code (300 atoms): 69 s on one H100.", "r²SCAN relaxation and search for lower states of the perfect supercell, in the DFT code (300 atoms): 103 s on 32 vCPUs (AMD EPYC).", "r²SCAN relaxation and search for lower states, in the DFT code, 2 runs (300 atoms): 78 to 186 s each on 32 vCPUs (AMD EPYC)."]}